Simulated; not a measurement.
{"reaction": "Pt(MeCp)(CH3)3 + AlI3 → Pt(MeCp)(CH3)2I + Al(CH3)I2", "what": "Exchange of ligands in the gas: CH3 on Pt changes places with I on the Al of AlI3.", "abbreviations": {"MeCp": "methylcyclopentadienyl, C6H7"}, "about": "One reaction of two uncharged molecules in the gas. The first is a precursor for atomic layer or chemical vapour deposition, a fragment of one or the product of its earlier exchanges, and the other a co-reactant, etchant, by-product or radical that it may meet. Such reactions run where doses overlap, and are only analogues of those on a surface. The reaction was listed by rule, so the same pair may react faster in another way, and its molecules may never have been made. Each is taken as a monomer, though some, such as BH3 and many of Al's, dimerise. Formulas show which atoms are joined, and no multiple bonds.", "method": {"program": "PySCF 2.15.1, in Gaussian basis sets with density fitting. Elements beyond Kr have scalar-relativistic core potentials, and lighter ones no relativity.", "search": "The learned potential OrbMol-v2 searched each molecule's shapes, conformers and spins. It sought the path from random guesses with the bonds half made, and by drawing the free molecules together, and followed each saddle down on both sides. Isomers of one complex are taken to interconvert freely.", "structures": "The lowest few forms of each molecule and the lowest path's saddles were relaxed in ωB97X-D3(BJ), in def2-TZVP with def2-SVP on C and H. So were that path's intermediates, and the reactants' complex and the deepest one where the potential binds them by over 34 kJ/mol, in one whole spin. That functional also gave the harmonic vibrations (by finite differences), the dipoles, the Mayer bond orders and the Hirshfeld charges, whose free atoms are spherical, spin-restricted Hartree–Fock ones.", "energies": "Single points on those structures in def2-TZVPD, with no counterpoise correction. ωB97M-V is the main method, and each molecule has the spin that is lowest in it. Open shells are unrestricted, and so is a singlet saddle, pair's complex or molecule with a partly filled d shell, where ωB97X-D3(BJ) finds that lower. Those states were tested for stability only in that functional, from which the others start. The d⁰ molecules of Cr, Ru and Os were tested too, unless a doubt says otherwise, but are taken as open shells only where all four functionals prefer that by 8 kJ/mol or more, since exact exchange favours it. Other singlet molecules are restricted and untested. r²SCAN has no exact exchange, and usually puts barriers too low. Spin–orbit coupling is left out, but for the levels of free O, OH and halogen atoms, which are from separate first-order PBE0 runs in our DFT code.", "thermal_terms": "Ideal gases at 1 bar, of rigid rotors with unscaled harmonic vibrations, each in one conformer. The entropy of modes under about 100 cm⁻¹ is damped by Grimme's formula. All the methods share these terms.", "rates": "Transition-state theory from the free reactants over each saddle, with Eckart's tunnelling. That is in series with their meeting, as hard spheres 5 Å across, and with the products' parting, by detailed balance with such a meeting (or for a single product, with its falling apart at kT/h). They're forward rates, in the limit of high pressure, with any complex in a steady state. An error of 10 kJ/mol changes one eightfold at 300 °C. The shared entropies' error can be tenfold too, and isn't in the spread."}, "known_errors": ["Against measurements on small molecules, ωB97M-V missed three of our five marks. Its reaction enthalpies are off by 7 kJ/mol on average (8%) in 27 cases with no transition metal, which passed, and by 20 (24%) in 14 with one, which missed. Its 16 rates of abstraction are off threefold on average, which passed. Its 12 other rates are off twentyfold, and their changes between like cases by 106%, which missed. The worst are its only two of transition metals: Ti(NMe2)4 with NH3 is ten million times too slow, for no known reason, and Fe(CO)4 with H2, which changes spin, 20,000 times too fast. Its 20 activation energies are off by 7 kJ/mol (42%), which missed. In that order CCSD(T), which lacks that Ti case, is off by 6%, 16%, elevenfold, eightfold and 21%. Four more cases have no calculated rate. Nearly all the rates are of silanes and germanes, and none is of Mo, W, Ru, Rh or Ir, nor of an exchange between centres, a silylation, an addition to an oxo or a transfer of O.", "In 47 random cases with a rate, most of them small, a separate search from other random starts gave one over ten times higher in 1 (2%), by 300,000 times, and over ten times lower in 2.", "DFT refines only the potential's lowest saddle for a stage, unless that fails. "], "molecules": {"Pt(MeCp)(CH3)3": {"spin": "singlet", "reacting_bonds": ["Pt–C 2.05 Å, order 0.95"], "charges_e": ["Pt +0.49"], "dipole_D": 1.75, "symmetry_number": 1}, "AlI3": {"spin": "singlet", "reacting_bonds": ["Al–I 2.43 Å, order 1.29"], "charges_e": ["Al +0.35"], "dipole_D": 0.01, "symmetry_number": 6}, "Pt(MeCp)(CH3)2I": {"spin": "singlet", "reacting_bonds": ["Pt–I 2.59 Å, order 0.82"], "charges_e": ["Pt +0.45"], "dipole_D": 5.5, "symmetry_number": 1}, "Al(CH3)I2": {"spin": "singlet", "reacting_bonds": ["Al–C 1.93 Å, order 1.14"], "charges_e": ["Al +0.44"], "dipole_D": 1.76, "symmetry_number": 2}}, "reaction_enthalpy_at_298_K_kJ_mol": {"ωB97M-V": 10.9, "PW6B95-D3(BJ)": 11.2, "PBE0-D3(BJ)": 11.8, "r²SCAN-D4": 14.7, "range": "3.8 kJ/mol, 31% of their mean size", "signs": "agree"}, "of_which_zero_point_kJ_mol": -1.6, "reaction_entropy_at_298_K_J_mol_K": 16.8, "ωB97M-V_reaction_free_energy_at_1_bar_kJ_mol": {"100 °C": 4.2, "200 °C": 1.9, "300 °C": -0.6, "400 °C": -3.2}, "paths": [{"whole_spin": "singlet", "tries": 224, "path": "The lowest found. A lower one may exist.", "stages": [{"saddle_between": "the reactants' complex and the products' complex, by descents in DFT", "imaginary_mode_cm-1": "132i", "enthalpy_over_the_free_reactants_at_298_K_kJ_mol": {"ωB97M-V": 44.5, "PBE0-D3(BJ)": 43.8, "r²SCAN-D4": 50.9, "range": "7.1 kJ/mol, 15% of their mean size", "signs": "agree"}, "of_which_zero_point_kJ_mol": 0.9, "entropy_at_298_K_J_mol_K": -202.3, "parting": ["Pt–C 2.95 Å, order 0.19", "Al–I 2.57 Å, order 0.79"], "forming": ["Pt–I 3.37 Å, order 0.35", "Al–C 1.97 Å, order 1.00"], "charge_on_the_first_reactants_atoms_e": 0.45, "structure_Å": "Pt 0.00 0.00 0.00; C 1.69 0.93 0.69; H 2.57 0.55 0.15; H 1.83 0.76 1.76; H 1.57 2.01 0.50; C -1.26 1.99 1.77; H -1.04 2.63 2.64; H -1.00 2.56 0.87; H -0.58 1.12 1.90; C 0.70 -1.54 1.16; H 0.53 -1.29 2.21; H 1.78 -1.71 0.98; H 0.13 -2.44 0.90; C -0.87 -2.77 -1.79; H -1.70 -3.03 -1.13; H 0.05 -3.25 -1.42; H -1.08 -3.16 -2.79; C -0.71 -1.28 -1.84; C -1.70 -0.31 -1.71; H -2.75 -0.49 -1.52; C -1.10 1.02 -1.85; H -1.68 1.95 -1.78; C 0.26 0.88 -2.07; H 0.99 1.68 -2.21; C 0.57 -0.55 -1.90; H 1.54 -1.01 -2.08; Al -3.11 1.32 1.75; I -4.42 1.77 3.82; I -2.76 -1.21 1.51; I -4.37 2.08 -0.30"}], "lowest_complexes_found": [{"what": "the reactants' complex", "enthalpy_over_the_free_reactants_at_298_K_kJ_mol": {"ωB97M-V": -97.6, "PBE0-D3(BJ)": -107.4, "r²SCAN-D4": -94.1, "range": "13.3 kJ/mol, 13% of their mean size", "signs": "agree"}, "entropy_at_298_K_J_mol_K": -202.9, "parting": ["Pt–C 2.04 Å, order 1.01", "Al–I 2.53 Å, order 0.93"], "forming": ["Pt–I 2.77 Å, order 0.38", "Al–C 4.46 Å, order 0.00"], "other_bonds_between_the_two": ["Pt–I 2.81 Å, order 0.37", "C–Al 2.00 Å, order 0.84"], "charge_on_the_first_reactants_atoms_e": 0.07}, {"what": "the products' complex", "enthalpy_over_the_free_reactants_at_298_K_kJ_mol": {"ωB97M-V": -90.1, "PW6B95-D3(BJ)": -94.5, "PBE0-D3(BJ)": -93.8, "r²SCAN-D4": -75.2, "range": "19.3 kJ/mol, 22% of their mean size", "signs": "agree"}, "entropy_at_298_K_J_mol_K": -191.7, "parting": ["Pt–C 5.77 Å, order 0.00", "Al–I 2.65 Å, order 0.66"], "forming": ["Pt–I 2.60 Å, order 0.62", "Al–C 1.94 Å, order 1.15"], "charge_on_the_first_reactants_atoms_e": 0.18}]}], "rates": {"°C": [100, 200, 300, 400], "log10_rate_constant_cm3_per_molecule_and_s": {"ωB97M-V": [-23.3, -21.9, -20.9, -20.2], "PBE0-D3(BJ)": [-23.2, -21.8, -20.8, -20.1], "r²SCAN-D4": [-24.2, -22.6, -21.5, -20.7], "range": [1.0, 0.8, 0.7, 0.6]}, "ωB97M-V_log10_chance_per_collision": [-13.5, -12.1, -11.2, -10.5], "ωB97M-V_limited_at_300_°C_by": "a saddle", "ωB97M-V_tunnelling_factor_at_the_highest_saddle": [1.0, 1.0, 1.0, 1.0]}, "doubts": ["Some of these results are doubtful; see the notes after them."], "notes_on_the_results": {"doubts": ["The singlet saddle didn't converge in PW6B95-D3(BJ).", "A complex didn't converge in PW6B95-D3(BJ)."]}, "run_times": ["search over shapes, conformers and spins, with the learned potential OrbMol-v2 (26 atoms): 144 s on 16 vCPUs (AMD EPYC).", "ωB97X-D3(BJ) relaxations and vibrations, and single points in four functionals, in PySCF, 4 runs (4 to 26 atoms): 127 to 6,431 s each on 8 vCPUs (AMD EPYC, Intel Xeon).", "search over shapes, conformers and spins, with the learned potential OrbMol-v2, 3 runs (4 to 23 atoms): 13 to 125 s each on 4 vCPUs (AMD EPYC, Intel Xeon).", "search for a reaction's path, with the learned potential OrbMol-v2, 2 runs (30 atoms): 2,130 to 2,331 s each on 16 vCPUs (AMD EPYC).", "ωB97X-D3(BJ) saddle search and vibrations, and single points in four functionals, in PySCF (30 atoms): 16,934 s on 32 vCPUs (AMD EPYC).", "ωB97X-D3(BJ) relaxation of a complex, its vibrations, and single points in four functionals, in PySCF, 2 runs (30 atoms): 6,004 to 9,689 s each on 32 vCPUs (AMD EPYC, Intel Xeon)."]}